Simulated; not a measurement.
{"formula": "TaIr4Al5", "space_group": "P4/mmm", "property": "plasma frequency and Fermi velocity", "method": {"name": "r²SCAN", "program": "The DFT code and BoltzTraP2 26.3.1", "known_error": "In our tests on 28 metals, its plasma frequencies missed the measured ones by 13% in the median and were mostly too high, most of all in the magnets Fe and FeSn, at 1.7 and 2.6 times the measured."}, "notes": ["BoltzTraP2 interpolated the bands from 366 irreducible k-points. The sums over the Fermi surface are at 300 K, without spin–orbit coupling. The plasma frequency is Drude's, unscreened. All electrons are taken to have one mean free path λ, which isn't calculated. Correlations that make electrons heavier are left out."], "values": {"plasma_frequency_eV": 4.05, "rms_fermi_velocity_1e5_m_per_s": 7.5, "resistivity_times_mean_free_path_1e-16_ohm_m2": 23.7, "lowest_plasma_frequency_eV": 3.86, "highest_plasma_frequency_eV": 4.15, "resistivity_times_mean_free_path_along_best_axis_1e-16_ohm_m2": 22.6, "resistivity_times_mean_free_path_along_worst_axis_1e-16_ohm_m2": 26.5}, "structure": {"cell": {"a": 2.959, "c": 16.027}, "sites": [["Ta", "1a", 0, 0, 0], ["Ir", "2g", 0, 0, 0.2155], ["Ir", "2g", 0, 0, 0.4057], ["Al", "1d", 0.5, 0.5, 0.5], ["Al", "2h", 0.5, 0.5, 0.1207], ["Al", "2h", 0.5, 0.5, 0.3099]], "relaxed_in": "r²SCAN", "starting_structure": "a guess, made by putting other elements into a known structure and scaling its cell"}, "ground_state": {"method": "r²SCAN", "program": "dft", "energy_above_hull_meV_per_atom": 31, "magnetic_order": "none"}, "notes_on_the_results": {"notes": ["The plasma frequency is 4.15 eV in the ab plane and 3.86 along c, with a root mean square of 4.05. On their own k-mesh, these sums have 0.16 states per eV and atom at the Fermi level.", "The resistivity times λ is 22.6 × 10⁻¹⁶ Ω m² in the ab plane and 26.5 along c, with a harmonic mean of 23.7."]}, "run_times": {"this_property": ["r²SCAN single point with band energies (10 atoms, 507 k-points, bands at 63 k-points): 14 s on 4 vCPUs (AMD EPYC).", "r²SCAN single point with band energies, 4 runs (10 atoms, 507 k-points): from 7 s (bands at 156 k-points) to 12 s (bands at 320 k-points) on 16 vCPUs (AMD EPYC), summing to 38 s.", "BoltzTraP2, band interpolation and Boltzmann transport, 3 runs (10 atoms): from 7 s (7 bands, 63 irreducible k-points) to 15 s (9 bands, 366 irreducible k-points) on 4 vCPUs (AMD EPYC), summing to 33 s.", "Together these used 13 vCPU-minutes."]}}